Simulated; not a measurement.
{"series": "Adsorption of aromatic rings on amorphous SiO₂ with 4.1 Si–CH₃ per nm²", "what_changes": "the ring", "about": "These values are gathered from the members' own records, and the series may have further members that aren't given here. A pair of members is compared in the methods that have both. The methods disagree on it if two put it in opposite orders, each by more than any stated margin, and it's otherwise too close to tell if one is within that margin. Signs are counted likewise. A percentage is null where the mean size is within the margin. Agreement between methods doesn't show that they're right.", "quantities": [{"quantity": "adsorption energy, in eV", "methods_and_checks": ["Plane-wave PAW DFT, with one adsorbate in a periodic slab's cell. A learned potential proposed the poses, r²SCAN+rVV10 relaxed the best, and the other functionals took its lowest structure, which they relaxed again on metals and left as it was elsewhere, so another form may be lower in them. Each value is for the lowest structure found in which the adsorbate stays whole, counted from the clean slab and the free adsorbate, and is negative for binding. A member that reacted in every start, or in effect in its lowest structure, is missing. Reactions weren't searched for and no barrier was calculated, so a member with no remark on a lower product may be only metastable too. Members can also differ in their cell, as each one's coverage shows, and unlike surfaces in their slab's thickness and in how fully they're ended."], "members": [{"member": "C6H6", "note": "0.7 per nm²; no bond to the surface, reaching below the outermost atoms; its class is unchecked against measurements", "r²SCAN+rVV10": -0.59, "rev-vdW-DF2": -0.54, "RPBE-D3": -0.6, "HSE06-D3": -0.71, "ωB97M-V": -0.66}, {"member": "pyridine", "note": "0.7 per nm²; no bond to the surface, reaching below the outermost atoms; its class is unchecked against measurements", "r²SCAN+rVV10": -0.62, "rev-vdW-DF2": -0.55, "RPBE-D3": -0.56, "HSE06-D3": -0.74, "ωB97M-V": -0.72}, {"member": "pyrrole", "note": "0.7 per nm²; no bond to the surface, reaching below the outermost atoms; its class is unchecked against measurements", "r²SCAN+rVV10": -0.68, "rev-vdW-DF2": -0.62, "RPBE-D3": -0.65, "HSE06-D3": -0.76, "ωB97M-V": -0.74}, {"member": "thiophene", "note": "0.7 per nm²; no bond to the surface, reaching below the outermost atoms; its class is unchecked against measurements", "r²SCAN+rVV10": -0.57, "rev-vdW-DF2": -0.52, "RPBE-D3": -0.56, "HSE06-D3": -0.71, "ωB97M-V": -0.66}, {"member": "imidazole", "note": "0.7 per nm²; hydrogen-bonded, reaching below the outermost atoms; its class is unchecked against measurements", "r²SCAN+rVV10": -0.72, "rev-vdW-DF2": -0.66, "RPBE-D3": -0.66, "HSE06-D3": -0.78, "ωB97M-V": -0.79}, {"member": "triazole", "note": "0.7 per nm²; hydrogen-bonded, reaching below the outermost atoms; its class is unchecked against measurements", "r²SCAN+rVV10": -0.75, "rev-vdW-DF2": -0.62, "RPBE-D3": -0.53, "HSE06-D3": -0.73, "ωB97M-V": -0.84}, {"member": "benzotriazole", "note": "0.7 per nm²; hydrogen-bonded, reaching below the outermost atoms; its class is unchecked against measurements", "r²SCAN+rVV10": -0.88, "rev-vdW-DF2": -0.76, "RPBE-D3": -0.74, "HSE06-D3": -0.94, "ωB97M-V": -0.99}], "agreement": {"margin": 0.05, "all methods": {"on_each_member's_sign": {"agree": 7, "disagree": 0}, "on_each_pair's_order": {"agree": 8, "disagree": 2, "too_close_to_tell": 11}}, "rev-vdW-DF2 against r²SCAN+rVV10": {"on_each_member's_sign": {"agree": 7, "disagree": 0}, "on_each_pair's_order": {"agree": 15, "disagree": 0, "too_close_to_tell": 6}, "mean_difference": 0.0771, "mean_absolute_difference_as_percent_of_the_mean_size": 11.2, "mean_absolute_difference_in_changes_between_members_as_percent_of_their_mean_size": 28.9}, "RPBE-D3 against r²SCAN+rVV10": {"on_each_member's_sign": {"agree": 7, "disagree": 0}, "on_each_pair's_order": {"agree": 11, "disagree": 2, "too_close_to_tell": 8}, "mean_difference": 0.0729, "mean_absolute_difference_as_percent_of_the_mean_size": 11.0, "mean_absolute_difference_in_changes_between_members_as_percent_of_their_mean_size": 72.6}, "HSE06-D3 against r²SCAN+rVV10": {"on_each_member's_sign": {"agree": 7, "disagree": 0}, "on_each_pair's_order": {"agree": 8, "disagree": 0, "too_close_to_tell": 13}, "mean_difference": -0.08, "mean_absolute_difference_as_percent_of_the_mean_size": 12.5, "mean_absolute_difference_in_changes_between_members_as_percent_of_their_mean_size": 48.9}, "ωB97M-V against r²SCAN+rVV10": {"on_each_member's_sign": {"agree": 7, "disagree": 0}, "on_each_pair's_order": {"agree": 15, "disagree": 0, "too_close_to_tell": 6}, "mean_difference": -0.0843, "mean_absolute_difference_as_percent_of_the_mean_size": 12.3, "mean_absolute_difference_in_changes_between_members_as_percent_of_their_mean_size": 17.0}}}]}